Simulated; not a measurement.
{"formula": "AuSiF6", "space_group": "P-1", "property": "magnetic ground state among collinear orders", "method": {"name": "r²SCAN+rVV10", "program": "dft", "known_error": "On insulators without a U in our tests, it told rightly whether a magnet has a net moment or is an antiferromagnet in 124 of 135, missed measured ordered moments by 0.4 μB on average, and gave an order to 9 of 22 that really have none. Its competing phases and elements may have used any of our builds. Put on one zero, their energies agreed within 0.13 meV per atom in nine of ten, but about one magnetic run in fifty ended in another state."}, "notes": ["The moments are spins alone, and a site's is that within a sphere whose radius is about 0.4 of its atom's shortest bond.", "A label such as F1 counts that element's sites, in the structure's order.", "The values with spin–orbit coupling rest on a further run, with no atom moved and the spins started along c. All the others leave it out.", "Without a U, the gap in r²SCAN+rVV10 of a compound with moments on an open d shell can be several times too narrow.", "With spin–orbit coupling a gap in r²SCAN+rVV10 is usually too narrow, so it needn't be nearer the real one than the gap without."], "caution": "Some of these results are doubtful; see the notes after them.", "values": {"magnetic_order": "ferromagnetic", "kind_of_order_is_decided_in_this_method": false, "net_moment_μB_per_formula_unit": 1.0, "magnetisation_T": 0.12, "site_moments_μB": {"Au": 0.63, "F1": 0.07, "F2": 0.08}, "with_spin_orbit": {"sizes_of_spin_moments_μB": {"Au": 0.59}, "net_spin_moment_μB_per_formula_unit": 0.94}, "without_it_on_the_same_k_points": {"sizes_of_spin_moments_μB": {"Au": 0.63}, "net_spin_moment_μB_per_formula_unit": 1.0}, "list_of_orders": [{"order": "spins opposed in none of the Au–Au pairs at 4.78 Å, all at 4.93 Å and all at 5.08 Å", "energy_meV_per_magnetic_atom": -0.2}, {"order": "spins opposed in none of the Au–Au pairs at 4.78 Å, none at 4.93 Å and all at 5.08 Å", "energy_meV_per_magnetic_atom": -0.1}, {"order": "spins opposed in none of the Au–Au pairs at 4.78 Å, all at 4.93 Å and none at 5.08 Å", "energy_meV_per_magnetic_atom": -0.1}, {"order": "spins opposed in all of the Au–Au pairs at 4.78 Å, none at 4.93 Å and all at 5.08 Å", "energy_meV_per_magnetic_atom": -0.1}, {"order": "parallel spins", "energy_meV_per_magnetic_atom": 0}]}, "structure": {"cell": {"a": 4.778, "b": 5.176, "c": 5.079, "alpha": 66.77, "beta": 89.24, "gamma": 59.21}, "sites": [["Au", "1a", 0, 0, 0], ["Si", "1f", 0.5, 0, 0.5], ["F", "2i", 0.1308, 0.1795, 0.2568], ["F", "2i", 0.27, 0.1719, 0.7184], ["F", "2i", 0.4975, 0.3426, 0.3182]], "relaxed_in": "r²SCAN+rVV10", "starting_structure": "a guess, made by putting other elements into a known structure and scaling its cell"}, "ground_state": {"method": "r²SCAN+rVV10", "program": "dft", "energy_above_hull_meV_per_atom": 43}, "notes_on_the_results": {"notes": ["By their coarse meshes of k-points, the list's energies can be several meV off.", "The lowest orders that were compared lie within 1 meV per magnetic atom of each other, so in this method the crystal would order only below about 10 K, if at all, unless other pairs of spins couple more strongly.", "In r²SCAN the crystal comes out antiferromagnetic instead.", "The crystal's relaxation moved far from the starting structure.", "The magnetic order is undecided, since the lowest states are too close to rank with confidence. One of them has opposed spins and no net moment, and the values are for another.", "No state is clearly lower than this one, of those found from 13 collinear starts. The list's distances and energies, per Au, are from rougher runs with fewer k-points, on the structure relaxed from parallel spins. With the full k-points, and relaxed only where that promised a gain, the best other state lies 0.2 meV per Au lower. That is so slight that parallel spins are shown by convention. The gap depends on the order: in r²SCAN+rVV10 and on the same k-points, another state, with opposed spins and no net moment, has a gap that is 0.11 eV wider. The list leaves out further states, from 0.0 up."]}}